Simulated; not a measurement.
{"series": "Adsorption of compounds of Zr on Ge(100)-(2×1), with one H on each dimer atom", "what_changes": "the ligands", "about": "These values are gathered from the members' own records, and the series may have further members that aren't given here. A pair of members is compared in the methods that have both. The methods disagree on it if two put it in opposite orders, each by more than any stated margin, and it's otherwise too close to tell if one is within that margin. Signs are counted likewise. A percentage is null where the mean size is within the margin. Agreement between methods doesn't show that they're right.", "quantities": [{"quantity": "adsorption energy, in eV", "methods_and_checks": ["Plane-wave PAW DFT, with one adsorbate in a periodic slab's cell. A learned potential proposed the poses, r²SCAN+rVV10 relaxed the best, and the other functionals took its lowest structure, which they relaxed again on metals and left as it was elsewhere, so another form may be lower in them. Each value is for the lowest structure found in which the adsorbate stays whole, counted from the clean slab and the free adsorbate, and is negative for binding. A member that reacted in every start, or in effect in its lowest structure, is missing. Reactions weren't searched for and no barrier was calculated, so a member with no remark on a lower product may be only metastable too. Members can also differ in their cell, as each one's coverage shows, and unlike surfaces in their slab's thickness and in how fully they're ended."], "members": [{"member": "ZrCl4", "note": "0.8 per nm²; Zr bonded to the surface's H at 2.35 Å; its class is unchecked against measurements", "r²SCAN+rVV10": -0.57, "rev-vdW-DF2": -0.48, "RPBE-D3": -0.56, "HSE06-D3": -0.82, "ωB97M-V": -0.7}, {"member": "Zr(NMe2)4", "note": "0.8 per nm²; no bond to the surface; its class is unchecked against measurements", "r²SCAN+rVV10": -0.71, "rev-vdW-DF2": -0.6, "RPBE-D3": -0.65, "HSE06-D3": -0.86, "ωB97M-V": -0.82}, {"member": "ZrCp(NMe2)3", "note": "0.8 per nm²; no bond to the surface; the search also met a lower product of a reaction, at -1.01 eV in r²SCAN+rVV10; its class is unchecked against measurements", "r²SCAN+rVV10": -0.71, "rev-vdW-DF2": -0.61, "RPBE-D3": -0.64, "HSE06-D3": -0.86, "ωB97M-V": -0.83}, {"member": "Zr(NEtMe)4", "note": "0.4 per nm²; no bond to the surface; its class is unchecked against measurements", "r²SCAN+rVV10": -0.74, "rev-vdW-DF2": -0.64, "RPBE-D3": -0.68, "HSE06-D3": -0.92, "ωB97M-V": -0.87}], "agreement": {"margin": 0.05, "all methods": {"on_each_member's_sign": {"agree": 4, "disagree": 0}, "on_each_pair's_order": {"agree": 1, "disagree": 0, "too_close_to_tell": 5}}, "rev-vdW-DF2 against r²SCAN+rVV10": {"on_each_member's_sign": {"agree": 4, "disagree": 0}, "on_each_pair's_order": {"agree": 3, "disagree": 0, "too_close_to_tell": 3}, "mean_difference": 0.1, "mean_absolute_difference_as_percent_of_the_mean_size": 14.7, "mean_absolute_difference_in_changes_between_members_as_percent_of_their_mean_size": 11.8}, "RPBE-D3 against r²SCAN+rVV10": {"on_each_member's_sign": {"agree": 4, "disagree": 0}, "on_each_pair's_order": {"agree": 3, "disagree": 0, "too_close_to_tell": 3}, "mean_difference": 0.05, "mean_absolute_difference_as_percent_of_the_mean_size": 7.3, "mean_absolute_difference_in_changes_between_members_as_percent_of_their_mean_size": 35.3}, "HSE06-D3 against r²SCAN+rVV10": {"on_each_member's_sign": {"agree": 4, "disagree": 0}, "on_each_pair's_order": {"agree": 1, "disagree": 0, "too_close_to_tell": 5}, "mean_difference": -0.183, "mean_absolute_difference_as_percent_of_the_mean_size": 26.7, "mean_absolute_difference_in_changes_between_members_as_percent_of_their_mean_size": 64.7}, "ωB97M-V against r²SCAN+rVV10": {"on_each_member's_sign": {"agree": 4, "disagree": 0}, "on_each_pair's_order": {"agree": 3, "disagree": 0, "too_close_to_tell": 3}, "mean_difference": -0.122, "mean_absolute_difference_as_percent_of_the_mean_size": 17.9, "mean_absolute_difference_in_changes_between_members_as_percent_of_their_mean_size": 13.7}}}]}